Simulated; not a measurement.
{"property": "nucleation of a metal on a surface: a small cluster, flat against heaped", "metal": "Co", "atoms": 2, "substrate": "bare rutile TiO₂(110)", "series": ["Co clusters on bare rutile TiO₂(110), by the number of atoms", "Clusters of 2 atoms on bare rutile TiO₂(110), by the metal", "Clusters of 2 Co atoms, by the substrate"], "slab": "The slab was cut from the bulk crystal, with 3 trilayers, of which the lowest is held. Its back has split water, which stands in for the crystal below. Its cell has 126 atoms. Binding on this face swings with the number of layers. The slab's highest filled level lies in its lower half, about 0.3 eV inside the upper half's gap.", "method": "Plane-wave PAW DFT, with a dipole correction, a 2×2 k-mesh and 0.03 eV of Gaussian smearing, from which the energies are extrapolated to none. r²SCAN+rVV10 (cutoff 570 eV) chose the structures. PBEsol (510 eV) and rev-vdW-DF2 (510 eV) relaxed those again wherever they give a value, with no wider search. All are on r²SCAN+rVV10's lattice. HSE06+D3(BJ) (510 eV) gives single points on r²SCAN+rVV10's structures. In the DFT code each final energy had a search for lower electronic states with collinear spins, which doesn't try every magnetic order. There is no spin–orbit, zero-point or thermal term, and no vibrations were calculated. The free atom is in each method's lowest state, which needn't be the real atom's.", "search": "The learned potentials PET-MAD-S v1.6.0 and PET-OMat-S v1.0.0 (with D3) and a third one relaxed 406 random, grown and altered starts, some of them as deep as the lone adatom, and any that split or came within 4.3 Å of its periodic image was dropped. r²SCAN+rVV10 at 450 eV on a 1×1 k-mesh shifted off Γ began to relax 23 of their low structures, and went on with 12, of which 5 had the full settings. A potential also chose some of the relaxations' steps, but every structure here ends on DFT's own forces (at most 0.06 eV/Å, or 0.08 in the other relaxed methods). The lone adatom was relaxed from a structure that another search had found.", "definitions": "A cluster is heaped if an atom sits on top of others, or stands over 1.2 Å above one and clearly further from the slab, so an upright one counts. Any other is called flat, and can be tilted, puckered or even three-dimensional. Either may be a saddle. One under which a bond of the slab has parted counts apart, as reacted. Reactions, alloying and defects weren't searched for. But for their difference, the energies are of the lower of flat and heaped, and a positive binding is a gain.", "known_errors": "This method missed our own marks against measurements. In r²SCAN+rVV10, dimers' binding on metals had a median error of 47% (0.09 eV; always guessing the measured median gives 34%), too strong in 6 of 14, with the right sign in 10 of 11 changes over 0.1 eV. Lone atoms' binding, nearly all on metals, had a median error of 26% (0.53 eV; always guessing the measured median gives 15%), too strong in 21 of 26, with the right sign in 48 of 62 changes over 0.1 eV. Whether the flat cluster of six is the lower gave the observed wetting in 50 of 59 pairs, and wrongly said 'wets' in 9 and 'does not wet' in 0, while guessing that metals alone are wetted gets 50. No nitride, silica or passivated face was among these. A search of twice the effort from another seed, on 25 random pairs of this sort, ended over 0.1 eV lower for 8 of 129 structures and as much higher for 1 (by at most 1.2 eV, or 11% of that one's binding against free atoms). It found 6 forms that the first hadn't, and missed 3. With a denser mesh (and a metal one layer thicker) or a wider sheet, the binding per atom of 12 clusters of four against free atoms moved by at most 0.09 eV (2%). Heaped less flat moved by at most 0.11 eV (10% of its mean size), but for one case whose new search missed the lowest heap, by 2.0 eV.", "doubts": ["Some of these results are doubtful; see the notes after them."], "energies_eV": {"binding per atom, against lone adatoms": {"r²SCAN+rVV10": -0.12, "PBEsol": -0.13, "rev-vdW-DF2": -0.12}, "binding of the last atom, against a lone adatom": {"r²SCAN+rVV10": -0.23, "PBEsol": -0.26, "rev-vdW-DF2": -0.24}, "energy per atom over the bulk metal": {"r²SCAN+rVV10": 1.64, "PBEsol": 1.88, "rev-vdW-DF2": 2.0}, "binding per atom, against free atoms": {"r²SCAN+rVV10": 3.25, "PBEsol": 3.94, "rev-vdW-DF2": 3.18}}, "agreement_on_the_sign": {"binding per atom, against lone adatoms": "all 3 methods agree"}, "forms_not_found": {"heaped": "Of the heaped structures that r²SCAN+rVV10 followed, 6 became flat."}, "structures_in_r²SCAN+rVV10": {"surface_cell_ang": [[10.97, 0.0], [3.31, 10.46]], "flat": {"shape": "a line", "raised_atoms": 0, "distances_between_neighbours_ang": [3.05], "each_atom's_nearest_in_the_slab_ang": ["O 1.98, O 1.98, O 2.09, O 2.09, O 2.14, O 2.16", "O 1.98, O 1.98, O 2.09, O 2.09, O 2.14, O 2.15"], "heights_over_the_clean_slab's_highest_atom_but_H_ang": [-2.74, -2.74], "largest_move_of_a_slab_atom_but_H_ang": 0.32, "bader_charge_e": 1.95, "atoms'_Hirshfeld_moments_muB": [1.9, 1.9], "moment_of_the_cell_muB": 3.4, "work_function_eV": 5.02, "binding_within_the_cluster_lifted_off_and_frozen_eV": 1.07, "binding_of_that_frozen_cluster_to_the_slab_eV": 5.44, "distance_to_its_periodic_image_ang": 8.7, "atoms_from_its_middle_ang": ["Co -1.23 -0.90 0.00", "Co 1.23 0.90 0.00"], "nearest_slab_atoms_ang": ["O -0.99 -1.16 1.94", "O 1.40 0.59 1.94", "O 0.94 1.20 -1.93", "O -1.43 -0.54 -1.93", "O 1.38 2.97 0.23", "O -3.25 -0.42 0.23", "O -1.47 -2.93 -0.46", "O 3.24 0.52 -0.46", "O -0.88 1.20 0.24", "O 0.86 -1.18 -0.43", "Ti 2.19 -0.45 -1.95", "Ti -0.23 -2.22 -1.95", "Ti -1.45 -3.04 1.39", "Ti 3.33 0.46 1.39", "Ti -2.26 0.55 1.89", "Ti 0.16 2.32 1.89", "Ti 0.94 -1.29 1.45", "Ti 1.37 3.15 -1.71", "Ti -3.42 -0.36 -1.71", "Ti -1.03 1.40 -1.80", "O 2.85 -1.39 1.63", "O 0.47 -3.14 1.63", "O -3.36 -2.90 1.70", "O 3.78 2.33 1.70"]}}, "states_in_HSE06+D3(BJ)": {"flat": {"moment_of_the_cell_muB": 2.0, "highest_filled_and_lowest_empty_level_on_the_mesh_from_the_vacuum_eV": [-5.09, -4.79]}, "clean slab": {"band_edges_from_the_vacuum_on_a_2x2_mesh_through_Gamma_eV": [-8.27, -4.88]}}, "lone_adatom": {"binding_against_the_free_atom_eV": {"r²SCAN+rVV10": 3.37, "PBEsol": 4.08, "rev-vdW-DF2": 3.29, "HSE06+D3(BJ)": 2.13}, "in_r²SCAN+rVV10": {"each_atom's_nearest_in_the_slab_ang": ["O 1.97, O 1.97, O 2.11, O 2.11, O 2.12, O 2.12"], "heights_over_the_clean_slab's_highest_atom_but_H_ang": [-2.76], "largest_move_of_a_slab_atom_but_H_ang": 0.29, "bader_charge_e": 0.99, "atoms'_Hirshfeld_moments_muB": [1.9], "moment_of_the_cell_muB": 2.0, "work_function_eV": 5.12}}, "free_atom's_unpaired_electrons": {"r²SCAN+rVV10": 3.0, "PBEsol": 3.0, "rev-vdW-DF2": 3.0, "HSE06+D3(BJ)": 3.0}, "bulk_metal_cohesive_energy_eV": {"r²SCAN+rVV10": 4.89, "PBEsol": 5.82, "rev-vdW-DF2": 5.17}, "fcc_Co_over_the_hcp_that_is_the_reference_eV": {"r²SCAN+rVV10": -0.04, "PBEsol": 0.02, "rev-vdW-DF2": 0.02}, "clean_slab_in_r²SCAN+rVV10": {"band_edges_from_the_vacuum_on_a_2x2_mesh_through_Gamma_eV": [-7.53, -5.3]}, "notes_on_the_results": {"doubts": ["The lone adatom lies 2.8 Å below the slab's highest atom but H, and so in the surface or a hollow of it.", "An atom of the flat cluster lies 2.7 Å below the slab's highest atom but H, and so in the surface or a hollow of it.", "The cluster that the energies use lies wholly beneath the slab's top layer, so they say nothing of how the metal binds to this surface or wets it.", "No energy in HSE06+D3(BJ) is given that would use r²SCAN+rVV10's flat cluster of 2. ", "The program questioned the state or energy of the lone adatom in HSE06+D3(BJ) (changed_filling, excitonic_instability)."]}, "run_times": ["relaxations with a learned potential, and not DFT, 5 runs (127 to 128 atoms): 2 to 16 s each on one shared H100.", "search for a cluster's structures on the learned potential PET-MAD-S v1.6.0, 2 runs (127 to 128 atoms): 375 to 932 s each on 8 vCPUs (AMD EPYC, Intel Xeon).", "search for a cluster's structures on the learned potential PET-OMat-S v1.0.0, 2 runs (127 to 128 atoms): 210 to 615 s each on 8 vCPUs (AMD EPYC, Intel Xeon).", "r²SCAN+rVV10 points of a first look at a cluster, in the DFT code, 10 runs (127 to 128 atoms): 183 to 1,212 s each on 8 vCPUs (AMD EPYC, Intel Xeon).", "r²SCAN+rVV10 points of a first look at a cluster (first steps chosen on PET-MAD-S v1.6.0, corrected to them), in the DFT code, 6 runs (127 to 128 atoms): 165 to 585 s each on 8 vCPUs (AMD EPYC).", "r²SCAN+rVV10 points of a first look at a cluster (first steps chosen on PET-OMat-S v1.0.0, corrected to them), in the DFT code, 8 runs (127 to 128 atoms): 227 to 1,352 s each on 8 vCPUs (AMD EPYC, Intel Xeon).", "r²SCAN+rVV10 points that relax a cluster, in the DFT code, 5 runs (127 to 128 atoms): 309 to 1,186 s each on 8 vCPUs (AMD EPYC, AMD EPYC 9755).", "r²SCAN+rVV10 points that relax a cluster (first steps chosen on PET-OMat-S v1.0.0, corrected to them), in the DFT code, 6 runs (127 to 128 atoms): 289 to 6,250 s each on 8 vCPUs (AMD EPYC, AMD EPYC 9755).", "r²SCAN+rVV10 points that relax a cluster, with the search for lower states (first steps chosen on PET-OMat-S v1.0.0, corrected to them), in the DFT code, 3 runs (128 atoms): 1,292 to 2,392 s each on 16 vCPUs (AMD EPYC, Intel Xeon, Intel Xeon 6975P-C).", "r²SCAN+rVV10 points that relax a cluster (first steps chosen on PET-MAD-S v1.6.0, corrected to them), in the DFT code, 2 runs (127 to 128 atoms): 424 to 2,893 s each on 8 vCPUs (AMD EPYC 9755).", "r²SCAN+rVV10 points that relax a cluster, with the search for lower states, in the DFT code (128 atoms): 1,131 s on 16 vCPUs (AMD EPYC).", "search for a cluster's structures at the lone adatom's depth, on the learned potential PET-MAD-S v1.6.0, 2 runs (128 atoms): 224 to 236 s each on 16 vCPUs (AMD EPYC).", "search for a cluster's structures at the lone adatom's depth, on the learned potential PET-OMat-S v1.0.0, 2 runs (128 atoms): 56 to 81 s each on 16 vCPUs (AMD EPYC, Intel Xeon).", "r²SCAN+rVV10 points of a first look at a cluster (first steps chosen on PET-MAD-S v1.6.0, corrected to them), in the DFT code, 3 runs (128 atoms): 27 to 30 s each on one H100.", "r²SCAN+rVV10 points of a first look at a cluster (first steps chosen on PET-OMat-S v1.0.0, corrected to them), in the DFT code (128 atoms): 20 s on one H100.", "r²SCAN+rVV10 points that relax a cluster (first steps chosen on PET-MAD-S v1.6.0, corrected to them), in the DFT code (128 atoms): 38 s on one H100.", "r²SCAN+rVV10 points that relax a cluster (first steps chosen on PET-OMat-S v1.0.0, corrected to them), in the DFT code (128 atoms): 15 s on one H100.", "r²SCAN+rVV10 points that relax a cluster, with the search for lower states (first steps chosen on PET-OMat-S v1.0.0, corrected to them), in the DFT code (128 atoms): 49 s on one H100.", "PBEsol points that relax a cluster, with the search for lower states (first steps chosen on PET-OMat-S v1.0.0, corrected to them), in the DFT code (128 atoms): 43 s on one H100.", "rev-vdW-DF2 points that relax a cluster, with the search for lower states (first steps chosen on PET-OMat-S v1.0.0, corrected to them), in the DFT code (128 atoms): 42 s on one H100.", "HSE06+D3(BJ) single point of a cluster on its slab, with the search for lower states, in the DFT code, 3 runs (127 to 128 atoms): 133 to 303 s each on one H100.", "r²SCAN+rVV10 single points of a cluster lifted off its slab, with the search for lower states, in the DFT code (2 atoms): 37 s on one H100.", "r²SCAN+rVV10 relaxation of a clean slab (126 atoms): 274 s on 16 vCPUs (AMD EPYC).", "test of whether clusters break a slab's bonds, on the learned potential PET-MAD-S v1.6.0 (130 atoms): 270 s on 4 vCPUs (AMD EPYC).", "test of whether clusters break a slab's bonds, on the learned potential PET-OMat-S v1.0.0 (130 atoms): 217 s on 4 vCPUs (AMD EPYC).", "drawing of a cluster's random starts, 14 runs (127 to 132 atoms): 1 to 3 s each on 4 vCPUs (AMD EPYC, Intel Xeon).", "r²SCAN+rVV10 points that relax a cluster, with the search for lower states (first steps chosen on PET-MAD-S v1.6.0, corrected to them), in the DFT code (127 atoms): 1,704 s on 16 vCPUs (Intel Xeon).", "PBEsol relaxation of a clean slab, 2 runs (126 atoms): 44 to 120 s each on 16 vCPUs (AMD EPYC).", "PBEsol points that relax a cluster, with the search for lower states (first steps chosen on PET-MAD-S v1.6.0, corrected to them), in the DFT code (127 atoms): 676 s on 16 vCPUs (Intel Xeon).", "rev-vdW-DF2 relaxation of a clean slab, 2 runs (126 atoms): 45 to 141 s each on 16 vCPUs (AMD EPYC).", "rev-vdW-DF2 points that relax a cluster, with the search for lower states (first steps chosen on PET-MAD-S v1.6.0, corrected to them), in the DFT code (127 atoms): 794 s on 16 vCPUs (AMD EPYC 9755).", "HSE06+D3(BJ) single point, with no result as it ran out of memory: 5,170 s on 32 vCPUs (AMD EPYC 9755).", "r²SCAN+rVV10 points that relax a cluster, with the search for lower states, in the DFT code (127 atoms): 40 s on one H100.", "PBEsol points that relax a cluster, with the search for lower states, in the DFT code (127 atoms): 40 s on one H100.", "rev-vdW-DF2 points that relax a cluster, with the search for lower states, in the DFT code (127 atoms): 39 s on one H100.", "r²SCAN+rVV10 single point of a clean slab, with the search for lower states, in the DFT code (126 atoms): 204 s on 16 vCPUs (AMD EPYC).", "r²SCAN+rVV10 states of a free atom in the DFT code (1 atoms): 275 s on 8 vCPUs (AMD EPYC).", "r²SCAN+rVV10 relaxation of a bulk metal in the DFT code, 2 runs (1 to 2 atoms): 14 to 17 s each on 8 vCPUs (AMD EPYC).", "r²SCAN+rVV10 single point of a clean slab, for its band edges, in the DFT code (126 atoms): 11 s on one H200.", "PBEsol single point of a clean slab, with the search for lower states, in the DFT code (126 atoms): 107 s on 16 vCPUs (AMD EPYC).", "PBEsol states of a free atom in the DFT code (1 atoms): 52 s on 8 vCPUs (AMD EPYC).", "PBEsol relaxation of a bulk metal in the DFT code, 2 runs (1 to 2 atoms): 7 to 13 s each on 8 vCPUs (AMD EPYC).", "rev-vdW-DF2 single point of a clean slab, with the search for lower states, in the DFT code (126 atoms): 108 s on 16 vCPUs (AMD EPYC).", "rev-vdW-DF2 states of a free atom in the DFT code (1 atoms): 67 s on 8 vCPUs (AMD EPYC).", "rev-vdW-DF2 relaxation of a bulk metal in the DFT code, 2 runs (1 to 2 atoms): 10 to 15 s each on 8 vCPUs (AMD EPYC).", "HSE06+D3(BJ) single point of a clean slab, with the search for lower states, in the DFT code (126 atoms): 60 s on one H200.", "HSE06+D3(BJ) states of a free atom in the DFT code (1 atoms): 136 s on 8 vCPUs (AMD EPYC).", "HSE06+D3(BJ) single point of a clean slab, for its band edges, in the DFT code (126 atoms): 9 s on one H200."]}